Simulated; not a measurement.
{"material": "R3m NiS(10-11) on P-3m1 SnS₂(0001)", "family": "metals on semiconductors and insulators", "design": {"substrate": "SnS2", "film": "NiS", "fit": 1}, "method": "One abrupt interface between two stoichiometric slabs in vacuum, at 0 K, with the film strained to the substrate. Indices are on the axes of each space group's standard setting. Each crystal was relaxed beforehand in r²SCAN+rVV10 in VASP. The learned potential PET-MAD ranked its faces and endings, and with D3 chose the arrangement, and but for magnetic metals and some other magnets set the film's thinning and inner displacements and each slab's far face, which DFT holds as they are. r²SCAN+rVV10 in our DFT code (PAW, 480 eV, dipole correction) relaxed up to 6 Å on each side of the interface, and the same atoms of each slab alone, for up to three pairs of endings. The values are those of the pair with the highest work of separation less the cost of its two cuts, which is the potential's less what the bare slabs gain in DFT. Band edges are those of the unstrained bulk crystals in HSE06, plus any spin–orbit shift from r²SCAN in VASP, lined up by the atoms' potentials in each slab's middle, and followed to the interface along any field there.", "check_against_measurements": {"summary": "The barriers were compared with published measurements on 249 pairs, whatever face was measured and with a pair's two barriers related by its measured gap, and were 0.45 eV off for electrons and 0.53 for holes (root mean square), with the largest misses on wide gaps. Their differences between two substrates under one metal beat predicting none, though for electrons only narrowly without the gaps of over 5 eV, but those between two metals on one substrate didn't: they were 0.44 eV off against 0.38, though 70% of those measured at 0.2 eV or more had the right sign. The works were compared with those of 62 pairs, mostly from liquid drops on ceramics or glass and then raised by 28% (the median by which the solid metals' calculated surface energies exceed their liquids' measured surface tensions), and were 0.76 J/m² too high on average, most of all on nitrides, SiC and diamond, and their differences were worse than predicting none (1.04 against 0.54 J/m²). The dipole is unchecked. Where two metals' barriers were calculated to differ by 0.65 eV or more, the measured difference was typically a third of that, so a ranking of metals is the calculation's, and may not hold in real contacts. The 25 electron barriers that were calculated at 0.6 eV or less, with 1.5 eV or more for holes, were 0.5 eV too low on average. About a fifth of the library was added after this comparison: most of its magnets, ordered alloys and semimetals, every crystal of over 24 atoms, and those with Pr, Nd or a noble gas. Eleven electron barriers with those metals, seven of them Cr's, were then 0.77 eV off, or 0.43 without Cr on BN, which was 2.2 eV too low. Three more were stopped unfinished.", "properties": {"electron barrier": {"bar": "missed, with an error in a change of substrate of 0.63 eV, against a bar of 0.40 and 1.31 for predicting no change", "least_change_taken_as_resolved": "0.65 eV"}, "hole barrier": {"bar": "missed, with an error in a change of substrate of 0.80 eV, against a bar of 0.40 and 1.71 for predicting no change", "least_change_taken_as_resolved": "0.8 eV"}}, "failed": {"a barrier's change between two metals on one substrate": "an error of 0.44 eV, against a bar of 0.40 and 0.38 for predicting no change", "work of separation": "an error in a change of 1.04 J/m², against a bar of 0.45 and 0.54 for predicting no change"}}, "known_limit": "Against measurements of liquid metals on crystals with a gap, this method's works of separation did worse than predicting no change. They are those of ideal, clean faces, and can be many times the measured ones, above all on diamond, SiC and nitrides.", "warnings": ["Nothing tests how far the two crystals would react in time, or whether this interface could be grown. Other faces, endings or oxygen contents can give very different values."], "caution": "Some of these results are doubtful; see the notes after them.", "substrate": {"formula": "SnS2", "space_group": "P-3m1", "lattice_lengths_A": [3.664, 3.664, 5.928], "face": "(0001)", "cells_in_the_ending": 1, "outer_planes_before_relaxing": "S, Sn at 1.5 Å, S at 2.9 Å", "on_the_relaxed_bare_face": "each element's outermost atom lies at a depth of 0.0 Å for S and 1.5 Å for Sn", "hse06_gap_eV": 2.28, "r2scan_rvv10_gap_without_spin_orbit_coupling_eV": 1.69, "spin_orbit_coupling_included": true, "bare_ionisation_energy_eV": 7.31, "bare_electron_affinity_eV": 5.03}, "film": {"formula": "NiS", "space_group": "R3m", "lattice_lengths_A": [9.471, 9.471, 3.118], "face": "(10-11)", "cells_in_the_ending": 1, "outer_planes_before_relaxing": "S, Ni at 0.4 Å, Ni₂ at 1.1 Å, S₂ at 1.9 Å", "on_the_relaxed_bare_face": "each element's outermost atom lies at a depth of 0.0 Å for S and 0.7 Å for Ni", "note": "The lattice lengths are the unstrained crystal's, and the bare levels the strained film's.", "bare_work_function_eV": 5.33}, "fit": "3 cells of NiS(10-11) on 7 of SnS₂(0001), with [11-2-3] along [5-4-10], in 81.4 Å² and 156 atoms; the film is strained by +2.4% and −4.3% in the plane and +1.1% along its normal", "values": {"electron_barrier_eV": 0.29, "hole_barrier_eV": 1.99, "work_of_separation_J_per_m2": 0.26, "shortest_distance_across_A": 2.23, "interface_dipole_eV": 0.01}, "standard_errors": {}, "definitions": {"electron_barrier_eV": "The substrate's conduction edge less the Fermi level.", "hole_barrier_eV": "The Fermi level less the substrate's valence edge.", "work_of_separation_J_per_m2": "The energy to part the interface into two relaxed slabs, with the film still strained.", "shortest_distance_across_A": "The shortest distance between an atom of the substrate and one of the film.", "interface_dipole_eV": "How far joining raises the film's levels against the substrate's, from where a common vacuum level puts them."}, "search": ["the learned potential PET-MAD, with D3's dispersion, relaxed 32 placings, and has a work of separation of 0.33 J/m² for this one", "SnS₂ ends, before relaxing and in one cell of its face, in S, Sn at 1.5 Å, S at 2.9 Å", "NiS ends, before relaxing and in one cell of its face, in S, Ni at 0.4 Å, Ni₂ at 1.1 Å, S₂ at 1.9 Å"], "other_endings": [], "bonding": "shortest distance across 2.23 Å (Ni–S, the film's atom first); contacts within 1.17 times their covalent radii and 0.7 Å of both atoms' shortest: Ni–S 3.7 per nm² at 2.23–2.43 Å", "structure": {"cell_A": [[-1.832, 9.519, 0.0], [-7.328, -6.346, 0.0], [0.0, 0.0, 48.0]], "symbols": "S Sn S S Sn S S Sn S S Sn S S Sn S S Sn S S Sn S S Sn S S Sn S S Sn S S Sn S S Sn S S Sn S S Sn S S Sn S S Sn S S Sn S S Sn S S Sn S S Sn S S Sn S S Sn S S Sn S S Sn S S Sn S S Sn S S Sn S S Sn S S S Ni Ni Ni S S S Ni Ni Ni S S S Ni Ni Ni S S S Ni Ni Ni S S S Ni Ni Ni S S S Ni Ni Ni S S S Ni Ni Ni S S S Ni Ni Ni S S S Ni Ni Ni S S S Ni Ni Ni S S S Ni Ni Ni S S S Ni Ni Ni S", "substrate_atoms": 84, "positions_from_the_learned_potential_A": [[-3.66, -2.11, 7.08], [-5.49, -3.17, 8.55], [-5.5, -1.05, 10.01], [-3.66, -2.12, 13.01], [-5.5, -3.17, 14.47], [-5.5, -1.06, 15.94], [-3.66, -2.12, 18.94], [-5.5, -3.17, 20.4], [-5.5, -1.06, 21.86], [-3.71, -2.19, 24.79], [-5.47, -3.21, 26.36], [-5.44, -0.95, 27.73], [-5.49, 1.06, 7.08], [-7.33, 0.0, 8.55], [-7.33, 2.12, 10.01], [-5.5, 1.06, 13.01], [-7.33, 0.0, 14.47], [-7.33, 2.12, 15.94], [-5.5, 1.06, 18.94], [-7.33, 0.0, 20.4], [-7.33, 2.12, 21.86], [-5.54, 1.05, 24.73], [-7.33, 0.04, 26.28], [-7.26, 2.12, 27.73], [-1.83, 1.06, 7.08], [-3.66, 0.0, 8.55], [-3.66, 2.12, 10.01], [-1.83, 1.06, 13.01], [-3.66, 0.0, 14.47], [-3.66, 2.12, 15.94], [-1.83, 1.06, 18.94], [-3.66, 0.0, 20.4], [-3.66, 2.12, 21.86], [-1.74, 1.12, 24.8], [-3.63, 0.0, 26.07], [-3.7, 1.99, 27.68], [-3.66, 4.23, 7.08], [-5.49, 3.18, 8.55], [-5.5, 5.29, 10.01], [-3.66, 4.23, 13.01], [-5.5, 3.17, 14.47], [-5.5, 5.29, 15.94], [-3.66, 4.23, 18.94], [-5.5, 3.17, 20.4], [-5.5, 5.29, 21.86], [-3.62, 4.23, 24.86], [-5.49, 3.16, 26.21], [-5.48, 5.25, 27.8], [-7.33, 4.23, 7.08], [-7.33, -6.34, 8.55], [-7.33, -4.23, 10.01], [-7.33, 4.23, 13.01], [0.0, 0.0, 14.47], [-7.33, -4.23, 15.94], [-7.33, 4.23, 18.94], [0.0, 0.0, 20.4], [-7.33, -4.23, 21.86], [-7.34, 4.25, 24.84], [-1.83, 9.48, 26.27], [-7.3, -4.34, 27.88], [-7.33, -2.11, 7.08], [-1.83, 3.18, 8.55], [-1.83, 5.29, 10.01], [-7.33, -2.12, 13.01], [-1.83, 3.17, 14.47], [-1.83, 5.29, 15.94], [-7.33, -2.12, 18.94], [-1.83, 3.17, 20.4], [-1.83, 5.29, 21.86], [-7.35, -2.14, 24.97], [-1.88, 3.17, 26.4], [-1.89, 5.33, 27.91], [-1.83, 7.41, 7.08], [-3.66, 6.35, 8.55], [-1.83, -1.05, 10.01], [-1.83, 7.4, 13.01], [-3.66, 6.35, 14.47], [-1.83, -1.06, 15.94], [-1.83, 7.4, 18.94], [-3.66, 6.35, 20.4], [-1.83, -1.06, 21.86], [-1.85, 7.36, 24.83], [-3.7, 6.34, 26.31], [-1.91, -1.05, 27.68], [-1.41, 0.38, 40.92], [-7.28, 2.42, 40.92], [-6.95, 4.25, 39.9], [-0.53, 2.02, 39.9], [-8.97, 2.85, 39.49], [-6.01, -3.41, 39.11], [-1.01, 0.97, 37.95], [-7.23, 3.12, 37.95], [-6.83, 5.17, 37.25], [-7.39, -3.52, 37.24], [-6.83, -5.77, 36.37], [-2.03, 8.08, 36.05], [-0.71, 1.89, 34.91], [-6.92, 4.02, 34.89], [-2.86, 1.84, 34.36], [-5.26, 2.66, 34.36], [-6.59, -5.03, 33.25], [-1.83, 8.72, 33.05], [-0.72, 2.02, 31.65], [-6.9, 4.13, 31.57], [-2.87, 2.0, 31.71], [-5.19, 2.81, 31.7], [-6.63, -4.93, 30.03], [-1.81, 8.85, 30.08], [-5.08, 4.61, 40.92], [-1.78, 3.47, 40.92], [-1.46, 5.3, 39.9], [-4.2, 6.25, 39.9], [-3.47, 3.91, 39.49], [-2.35, 7.17, 39.11], [-4.68, 5.2, 37.95], [-1.73, 4.18, 37.95], [-1.34, 6.23, 37.25], [-3.72, 7.06, 37.24], [-3.16, 4.81, 36.37], [-3.87, 2.79, 36.05], [-4.38, 6.15, 34.99], [-1.37, 5.11, 35.0], [-4.67, -3.44, 34.41], [-7.05, -2.61, 34.38], [-2.89, 5.54, 33.38], [-3.65, 3.47, 33.14], [-4.23, 6.3, 31.7], [-1.3, 5.33, 31.78], [-4.57, -3.36, 31.94], [-7.02, -2.49, 31.89], [-2.87, 5.33, 30.27], [-3.7, 3.39, 30.24], [-6.91, -0.67, 40.92], [-3.61, -1.81, 40.92], [-3.29, 0.02, 39.9], [-6.03, 0.97, 39.9], [-5.31, -1.38, 39.49], [-4.18, 1.88, 39.11], [-6.51, -0.08, 37.95], [-3.56, -1.11, 37.95], [-3.17, 0.94, 37.25], [-5.56, 1.77, 37.24], [-4.99, -0.48, 36.37], [-5.7, -2.5, 36.05], [-6.19, 0.78, 34.77], [-3.28, -0.22, 34.77], [-8.37, 0.78, 34.3], [-3.41, 7.95, 34.32], [-4.73, 0.32, 33.03], [-5.41, -1.78, 33.14], [-6.1, 0.9, 31.2], [-3.31, -0.08, 31.21], [-8.27, 1.07, 31.46], [-1.49, -1.29, 31.5], [-5.07, -0.61, 29.9], [-5.65, -2.72, 30.19]], "relaxed_positions_A": [[-3.66, -2.11, 7.08], [-5.49, -3.17, 8.55], [-5.5, -1.05, 10.01], [-3.66, -2.12, 13.01], [-5.5, -3.17, 14.47], [-5.5, -1.06, 15.94], [-3.66, -2.12, 18.94], [-5.5, -3.17, 20.4], [-5.5, -1.06, 21.86], [-3.7, -2.2, 24.82], [-5.48, -3.2, 26.42], [-5.41, -0.93, 27.76], [-5.49, 1.06, 7.08], [-7.33, 0.0, 8.55], [-7.33, 2.12, 10.01], [-5.5, 1.06, 13.01], [-7.33, 0.0, 14.47], [-7.33, 2.12, 15.94], [-5.5, 1.06, 18.94], [-7.33, 0.0, 20.4], [-7.33, 2.12, 21.86], [-5.55, 1.07, 24.75], [-7.33, 0.04, 26.34], [-7.27, 2.14, 27.77], [-1.83, 1.06, 7.08], [-3.66, 0.0, 8.55], [-3.66, 2.12, 10.01], [-1.83, 1.06, 13.01], [-3.66, 0.0, 14.47], [-3.66, 2.12, 15.94], [-1.83, 1.06, 18.94], [-3.66, 0.0, 20.4], [-3.66, 2.12, 21.86], [-1.75, 1.13, 24.84], [-3.64, 0.01, 26.09], [-3.72, 1.98, 27.73], [-3.66, 4.23, 7.08], [-5.49, 3.18, 8.55], [-5.5, 5.29, 10.01], [-3.66, 4.23, 13.01], [-5.5, 3.17, 14.47], [-5.5, 5.29, 15.94], [-3.66, 4.23, 18.94], [-5.5, 3.17, 20.4], [-5.5, 5.29, 21.86], [-3.61, 4.22, 24.91], [-5.5, 3.16, 26.26], [-5.48, 5.25, 27.84], [-7.33, 4.23, 7.08], [-7.33, -6.34, 8.55], [-7.33, -4.23, 10.01], [-7.33, 4.23, 13.01], [0.0, 0.0, 14.47], [-7.33, -4.23, 15.94], [-7.33, 4.23, 18.94], [0.0, 0.0, 20.4], [-7.33, -4.23, 21.86], [-7.35, 4.25, 24.88], [-1.84, 9.48, 26.32], [-7.3, -4.33, 27.93], [-7.33, -2.11, 7.08], [-1.83, 3.18, 8.55], [-1.83, 5.29, 10.01], [-7.33, -2.12, 13.01], [-1.83, 3.17, 14.47], [-1.83, 5.29, 15.94], [-7.33, -2.12, 18.94], [-1.83, 3.17, 20.4], [-1.83, 5.29, 21.86], [-7.36, -2.15, 25.02], [-1.87, 3.17, 26.49], [-1.91, 5.35, 27.98], [-1.83, 7.41, 7.08], [-3.66, 6.35, 8.55], [-1.83, -1.05, 10.01], [-1.83, 7.4, 13.01], [-3.66, 6.35, 14.47], [-1.83, -1.06, 15.94], [-1.83, 7.4, 18.94], [-3.66, 6.35, 20.4], [-1.83, -1.06, 21.86], [-1.85, 7.37, 24.88], [-3.7, 6.34, 26.36], [-1.92, -1.03, 27.72], [-1.41, 0.38, 40.93], [-7.28, 2.41, 40.93], [-6.96, 4.24, 39.92], [-0.54, 2.02, 39.92], [-8.97, 2.84, 39.5], [-6.02, -3.42, 39.12], [-1.01, 0.97, 37.97], [-7.23, 3.12, 37.97], [-6.83, 5.17, 37.27], [-7.39, -3.53, 37.26], [-6.83, -5.77, 36.39], [-2.04, 8.07, 36.07], [-0.71, 1.86, 34.9], [-6.92, 3.99, 34.87], [-2.87, 1.82, 34.38], [-5.26, 2.63, 34.38], [-6.59, -5.06, 33.25], [-1.81, 8.71, 33.07], [-0.74, 2.03, 31.69], [-6.87, 4.14, 31.56], [-2.88, 2.01, 31.71], [-5.16, 2.83, 31.65], [-6.67, -4.92, 30.09], [-1.82, 8.86, 30.09], [-5.08, 4.61, 40.93], [-1.78, 3.47, 40.93], [-1.46, 5.3, 39.92], [-4.2, 6.25, 39.92], [-3.48, 3.9, 39.5], [-2.35, 7.16, 39.12], [-4.68, 5.2, 37.97], [-1.73, 4.17, 37.97], [-1.34, 6.22, 37.27], [-3.73, 7.05, 37.26], [-3.16, 4.8, 36.39], [-3.87, 2.78, 36.07], [-4.37, 6.1, 34.94], [-1.39, 5.07, 34.95], [-4.68, -3.45, 34.41], [-7.04, -2.62, 34.38], [-2.9, 5.5, 33.33], [-3.67, 3.44, 33.15], [-4.23, 6.29, 31.68], [-1.28, 5.32, 31.74], [-4.57, -3.35, 31.92], [-7.01, -2.49, 31.85], [-2.85, 5.38, 30.22], [-3.64, 3.42, 30.18], [-6.91, -0.68, 40.93], [-3.62, -1.82, 40.93], [-3.29, 0.01, 39.92], [-6.03, 0.96, 39.92], [-5.31, -1.39, 39.5], [-4.18, 1.87, 39.12], [-6.51, -0.09, 37.97], [-3.56, -1.11, 37.97], [-3.17, 0.94, 37.27], [-5.56, 1.76, 37.26], [-5.0, -0.49, 36.39], [-5.7, -2.51, 36.07], [-6.2, 0.75, 34.76], [-3.28, -0.25, 34.75], [-8.38, 0.76, 34.32], [-3.4, 7.92, 34.31], [-4.74, 0.28, 33.01], [-5.42, -1.79, 33.13], [-6.1, 0.93, 31.22], [-3.29, -0.07, 31.23], [-8.29, 1.08, 31.45], [-1.48, -1.31, 31.5], [-5.04, -0.54, 29.93], [-5.63, -2.63, 30.15]], "largest_force_eV_per_A": 0.041}, "notes_on_the_results": {"warnings": ["The joined cell has rearranged, moving an atom of Ni in NiS by 2.3 Å, and another search could end elsewhere.", "Alone, the slab of NiS has rearranged, moving an atom of Ni by 2.3 Å. Its bare levels are that slab's, and the work is measured against it."]}, "run_times": ["structure search with the learned potential PET-MAD and D3 (156 atoms): 386 s on 16 vCPUs (AMD EPYC).", "r²SCAN+rVV10 potentials and edges of a bulk crystal in our DFT code (3 atoms): 4 s on 16 vCPUs (AMD EPYC).", "HSE06 band edges of a bulk crystal in our DFT code (3 atoms): 7 s on 16 vCPUs (Intel Xeon).", "r²SCAN+rVV10 relaxation of a slab in our DFT code, 3 runs (72 to 156 atoms): 20 to 399 s each on 16 vCPUs (AMD EPYC, Intel Xeon).", "r²SCAN+rVV10 single point of a slab in our DFT code, 3 runs (72 to 156 atoms): 55 to 431 s each on 16 vCPUs (Intel Xeon)."]}